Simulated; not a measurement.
{"property": "local vibrational modes of a defect", "host": "α-quartz SiO₂", "formula": "SiO2", "defect": "C on a site of O paired with S on a site of O", "symbol": "C_O–S_O", "charge": "+1", "space_group_of_the_host": "P3_221", "series": ["Local modes of C on a site of O paired with another defect, in α-quartz SiO₂", "Local modes of C_O–S_O in α-quartz SiO₂, by charge", "Local modes of C_O–S_O(+1) across hosts"], "method": "Every value is calculated by DFT, and not measured, in the plane-wave PAW program VASP 6.6.1, and is in the meta-GGA r²SCAN unless it's under another method's name. The cell has 72 sites, on the lattice of r²SCAN in our DFT code, with one mean-value k-point, a cutoff of 500 eV and the PAW files C_GW_new, O_GW_new, S_GW and Si. Its charge has a uniform background, and its forces no correction for that. Each run began with a rough one in PBEsol, from neutral atoms, whose mismatch in charge can set off a BRMIX warning there. The form and spin that it starts from were the lowest at this charge in HSE06, in a search of many sites, shapes and spins in our DFT code, on an earlier build, in which this charge is stable for some Fermi levels. That leaves out states whose carrier spreads into the host's bands. Such a search misses a lower form in about 4% of cases. r²SCAN relaxed that start, and moved the light atom (C#1) by ±0.02 Å along three axes. The other force constants began as the perfect supercell's in r²SCAN, with guessed springs for new bonds. Those that a local mode needs were then calculated, by further moves along it, until at least 95% of it lay along calculated moves. That analysis is by our own code. To compare methods, the screened hybrid HSE06 and the GGAs PBEsol and RPBE were each set to relax the defect in that cell, and to move it there along the highest of those modes, up to three (only the highest of a degenerate set), allowing for a small change in their shape. All keep that one lattice. Each method's own would change its values. There is no dispersion term, spin–orbit coupling, temperature or zero-point expansion of the lattice.", "lab_check": "For modes of heavier atoms, r²SCAN passed a check against 45 measured lines in semiconductors, with none in an oxide. It found no mode for one. Its harmonic values of the rest were 2.0% off on average and 9% at worst, and its changes between defects in one host were 8% off, with the right sign in 269 of the 270 that were over 3%. HSE06 was about 2% off, and PBEsol and RPBE 3 to 4% too low. Over both H and heavier atoms, 45 isotope shifts were 4.6% off. Most of the measured lines were read in abstracts, reviews and tables, and no mode in a gap of the host's bands was among them.", "known_error": "In 95 defects in oxides, nitrides and other crystals with wide gaps, a cell of about twice this size changed local modes by 0.5% on average and 2.6% at most, but for one that relaxed otherwise. A 2×2×2 k-mesh changed those of about 120 defects by 0.2% on average and 3% at most. Harder PAW files at 950 eV changed 115 defects' modes by 0.5% on average and 7% at most. Moving every atom changed three defects' by at most 0.2%. A mode near a band's edge can count as local in one cell and not in another, and one can be missed if it's weakly localised, above all in a gap, or if it lies mostly on a displaced neighbour. Under 1,000 cm⁻¹ HSE06's values, which come from its forces, are now and then rough. ", "definitions": "A local mode here lies outside the perfect crystal's phonon bands (over 1% above their top, or in a gap and 2.5% clear of them), and has at least 30% of its kinetic energy on the light atoms and their neighbours. The defect's other atoms may have modes of their own, which are given apart, and only where they were calculated and lie over 2% above the bands. The point group is that of the atoms within about 3 Å of the defect, to 0.05 Å. Modes that it makes degenerate are given as one, at their mean, since the cell's shape and its k-points can split them, and can lower the point group too. Wavenumbers are harmonic unless they're called anharmonic, and are for each element's commonest isotope. Whether a mode shows in infrared absorption or Raman scattering isn't calculated. A light atom's force constants and own wavenumbers are with every other atom held, along its three principal axes, and aren't lines of a spectrum. Its quartiles are those of the wavenumbers among which its kinetic energy along that axis is shared once all atoms move. Inside the host's bands these are rough, since they rest mostly on the perfect crystal's force constants, and are no sharp lines. A small v is a vacancy.", "structure_in_r²SCAN": {"shape": "One C lies between the sites, with 1 S at 1.77 Å and 2 Si at 1.86 Å. One S lies 0.80 Å from a 2-fold site of O, with 1 C at 1.77 Å and 2 Si at 2.18 to 2.29 Å. A 2-fold site of O is empty, 1.04 Å from the C and 2.74 Å from the S. Those two atoms are 1.77 Å apart.", "point_group": "C1", "atoms_Å": {"C#1": "0.000 0.000 0.000", "S#2": "-1.469 -0.138 0.975", "Si#3": "-0.275 1.089 -1.477", "Si#4": "1.325 -1.215 0.492"}, "largest_force_left_eV/Å": 0.007}, "electrons_in_r²SCAN": {"net_spin_μB": 1, "moments_in_the_atoms'_spheres_μB": {"C#1": 0.44, "S#2": 0.05}, "least_gap_within_one_spin_at_the_k_point_eV": 3.36, "energies_of_other_net_spins_above_it_unrelaxed_eV": {"3 μB": 5.03}}, "top_of_the_host's_phonon_bands_in_r²SCAN": "1226 cm⁻¹, from the force constants of a perfect cell of 144 sites. Those lack the long-range field of the longest longitudinal optical waves, which may lie higher, or in a gap. Without that field a gap among the optical bands can also close, and a mode in it then isn't listed.", "local_modes": [{"r²SCAN_wavenumber_cm⁻¹": 965, "degeneracy": 1, "lies": "in the gap between the host's phonon bands, from 861 to 1062 cm⁻¹", "shares_of_its_kinetic_energy": {"C#1": 0.78, "Si#3": 0.09, "Si#4": 0.06}, "moves_for_a_longest_of_1": {"C#1": "0.41 -0.66 0.63", "Si#3": "-0.10 0.12 -0.15", "Si#4": "-0.10 0.14 -0.05"}, "changes_of_bonds_with_those_moves": {"C#1–Si#3": 1.16, "C#1–Si#4": -1.07}, "direction_of_C#1's_move": "51° from the c axis", "isotopes_in_r²SCAN": [{"change": "¹³C in place of ¹²C at C#1", "wavenumber_cm⁻¹": 935, "shift_cm⁻¹": -29.4}], "by_method_cm⁻¹": {"r²SCAN": 965, "HSE06": 972, "PBEsol": 949, "RPBE": 954}, "methods'_range_as_%_of_their_mean": 2.4}], "light_atoms_in_r²SCAN": [{"atom": "C#1", "neighbours_Å": {"S#2": 1.768, "Si#3": 1.856, "Si#4": 1.864}, "principal_axes": [{"axis": "-0.41 0.66 -0.63", "force_constant_eV/Å²": 35.8, "own_wavenumber_cm⁻¹": 900, "quartiles_cm⁻¹": [960, 960, 960]}, {"axis": "0.82 -0.03 -0.57", "force_constant_eV/Å²": 23.5, "own_wavenumber_cm⁻¹": 729, "quartiles_cm⁻¹": [660, 800, 830]}, {"axis": "-0.40 -0.75 -0.53", "force_constant_eV/Å²": 6.95, "own_wavenumber_cm⁻¹": 397, "quartiles_cm⁻¹": [320, 420, 430]}]}], "bonds_by_method_Å": {"C#1–S#2": {"r²SCAN": 1.768, "HSE06": 1.758, "PBEsol": 1.748, "RPBE": 1.763}}, "host_crystal": {"primitive_cell_Å": ["4.9192 0.0000 0.0000", "-2.4596 4.2602 0.0000", "0.0000 0.0000 5.4160"], "supercell_matrices": {"72 sites": [[-1, -2, -1], [1, 2, -1], [2, 0, -1]]}}, "run_times": ["r²SCAN relaxation, force constants and local modes, in VASP, in the small cell (72 atoms): 4,767 s on 16 vCPUs (AMD EPYC).", "HSE06 relaxation and displacements, in VASP, in the small cell (72 atoms): 3,585 s on 32 vCPUs (AMD EPYC).", "PBEsol relaxation and displacements, in VASP, in the small cell (72 atoms): 771 s on 16 vCPUs (Intel Xeon).", "RPBE relaxation and displacements, in VASP, in the small cell (72 atoms): 1,148 s on 16 vCPUs (AMD EPYC).", "r²SCAN single point at another spin, in VASP, in the small cell (72 atoms): 106 s on 16 vCPUs (Intel Xeon)."]}